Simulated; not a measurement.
{"property": "how strain changes a point defect's energies", "host": "germanium", "formula": "Ge", "defect": "Ga on a site of Ge paired with an interstitial Li", "symbol": "Ga_Ge–Li_i", "method": "Plane-wave PAW DFT, in a supercell of 256 sites with one k-point away from Γ, Gaussian smearing of 0.01 eV and no symmetry, at 0 K and without vibrations, dispersion or spin–orbit coupling. Each charge starts from its own lowest site, structure and spin, which a search of many sites, rebonded shapes and random moves had found in r²SCAN and HSE06, without strain and with an older build. HSE06 relaxed the atoms to 0.005 eV/Å without strain, and to 0.01 at each strain of the series. DD-r²SCAN and r²SCAN each moved the atoms again, without strain. Each method has its own lattice and elastic constants, and its cutoff's middle is 390 eV in HSE06, 450 eV in DD-r²SCAN and 450 eV in r²SCAN. DD-r²SCAN is a dielectric-dependent global hybrid on r²SCAN, whose 5.8% of exact exchange is the inverse of r²SCAN's optical permittivity. Each relaxed cell was searched for lower electronic states. A strained one starts from the unstrained structure and magnetic order, so another form may come lower under strain. Dipoles come from the stress less the perfect supercell's, averaged over the defect's own symmetry.", "known_error": "Against measurements, and as a share of their mean size, HSE06 missed the volumes of 12 dopants in Si, Ge, GaAs and diamond by 20% on average, the pressure shifts of 16 levels in Si, Ge, GaAs and InP by 19%, and the traceless dipoles of 6 defects in Si and diamond by 26%, with every clear sign right. Most of those levels' shifts are largely the band's own. No other host was checked, and so no oxide or nitride.", "definitions": "Strain and stress are positive in tension. The conventional cell's a lies along x and its b in the plane of x and y, and tensors are listed as xx, yy, zz, yz, xz and xy. The elastic dipole is minus the formation energy's slope in the strain, with the atoms' chemical potentials fixed. The relaxation volume is that energy's slope in the pressure, where 1 Å³ is 6.24 meV/GPa. It's the crystal's change of volume at a fixed number of sites. An atom's listed neighbours are only its nearest, and may leave out bonds that are over about a tenth longer. Germanium's gap and conduction edge are taken at L, as in the real crystal, though a method can put Γ lower. Under biaxial strain the crystal is a film on the named plane with a free face, and under uniaxial stress a bar along the named direction with free sides, both by linear elasticity. Slopes are for the printed orientation under each equivalent plane or direction. The series takes at each sign the one that lowers the energy most, as if the defect could turn.", "notes": ["In this host relaxation volumes, and the slopes that follow from them, depend on the supercell's size. In r²SCAN a larger supercell changed 9 of 13 tested states' relaxation volumes in this host by 12 to 36%."], "host_crystal": {"space_group": "Fd-3m", "a_b_c_Å": {"HSE06": [5.686, 5.686, 5.686], "DD-r²SCAN": [5.667, 5.667, 5.667], "r²SCAN": [5.676, 5.676, 5.676]}, "volume_per_atom_Å3": {"HSE06": 22.98, "DD-r²SCAN": 22.75, "r²SCAN": 22.86}, "bulk_modulus_GPa": {"HSE06": 72, "DD-r²SCAN": 74, "r²SCAN": 72}, "elastic_constants_in_HSE06_GPa": {"C11": 128, "C12": 44, "C44": 68}, "band_gap_eV": {"HSE06": 0.74, "DD-r²SCAN": 0.67, "r²SCAN": 0.43}, "gap_under_pressure_meV_per_GPa": {"HSE06": 50.6, "DD-r²SCAN": 48.3, "r²SCAN": 46.5}}, "states": [{"charge": 0, "net_spin_μB": 0, "structure_in_HSE06": {"point_group_within_0.04_Å": "3m", "in_words": "One Ga has 4 Ge at 2.41 to 2.49 Å and 1 Li at 2.50 Å, and lies on a site of Ge, which in the perfect crystal has 4 neighbours at a mean 2.46 Å. One Li lies between the sites, with 1 Ga at 2.50 Å, 3 Ge at 2.58 Å and 6 Ge at 2.80 to 2.90 Å.", "nearest_atoms_Å": ["Ga 0.72 -0.72 -0.72", "Li -0.72 0.72 0.72", "Ge 2.11 -2.11 -2.11", "Ge -0.76 0.76 -2.08", "Ge -0.76 -2.08 0.76", "Ge 2.08 0.76 0.76", "Ge -2.23 2.23 -0.72", "Ge -2.23 -0.72 2.23", "Ge 0.72 2.23 2.23", "Ge -0.77 3.62 0.77", "Ge -0.77 0.77 3.62", "Ge -3.62 0.77 0.77"]}, "Bader_charges_and_volumes_in_HSE06": "Ga +0.28 e and 19.2 Å³; Li +0.86 e and 3.3 Å³", "elastic_dipole_eV": {"HSE06": [3.4, 3.4, 3.4, 0.2, -0.2, -0.2], "DD-r²SCAN": [3.4, 3.4, 3.4, 0.2, -0.2, -0.2], "r²SCAN": [3.3, 3.3, 3.3, 0.2, -0.2, -0.2]}, "relaxation_volume_Å3": {"HSE06": 7.6, "DD-r²SCAN": 7.5, "r²SCAN": 7.5}, "slopes_of_the_formation_energy": {"meV_per_%_of_biaxial_strain": {"(0 0 1), (0 1 0), (1 0 0)": {"HSE06": -44, "DD-r²SCAN": -45, "r²SCAN": -44}}, "meV_per_%_of_strain_under_uniaxial_stress": {"[1 1 0], [1 0 1], [0 1 -1]": {"HSE06": -20, "DD-r²SCAN": -20, "r²SCAN": -19}, "[1 -1 0], [1 0 -1], [0 1 1]": {"HSE06": -24, "DD-r²SCAN": -24, "r²SCAN": -23}}}}], "agreement_of_the_methods": "Each of the defect's volumes and slopes has 3 methods. Of the 4 that aren't close to zero, they agree on every sign, and their range is a median 3% of the largest size.", "series_in_HSE06": {"hydrostatic_pressure": {"volume_change_%": [-1.5, 0.0, 1.5], "pressure_GPa": [1.13, 0.0, -1.04], "band_gap_eV": [0.796, 0.74, 0.686], "charge_0": {"change_in_formation_energy_meV": [52, 0, -50], "mean_distance_from_Ga_to_its_4_nearest_Ge_Å": [2.457, 2.469, 2.481], "mean_distance_from_Li_to_its_1_nearest_Ga_Å": [2.485, 2.498, 2.51]}}, "biaxial_strain_on_(0 0 1)_unless_another_is_named": {"strain_%": [-2.0, -1.0, 0.0, 1.0, 2.0], "stress_GPa": [-3.05, -1.47, 0.0, 1.36, 2.62], "volume_change_per_unit_strain": 1.3, "band_gap_eV": [0.715, 0.735, 0.74, 0.598, 0.45], "charge_0": {"change_in_formation_energy_meV": [92, 45, 0, -44, -86], "mean_distance_from_Ga_to_its_4_nearest_Ge_Å": [2.448, 2.458, 2.469, 2.48, 2.491], "mean_distance_from_Li_to_its_1_nearest_Ga_Å": [2.478, 2.488, 2.498, 2.507, 2.517]}}, "uniaxial_stress_along_[1 1 0]_unless_another_is_named": {"strain_%": [-1.0, 0.0, 1.0], "stress_GPa": [-1.42, 0.0, 1.35], "volume_change_per_unit_strain": 0.64, "band_gap_eV": [0.639, 0.74, 0.616], "charge_0": {"direction": ["[1 1 0]", null, "[1 -1 0]"], "change_in_formation_energy_meV": [20, 0, -24], "mean_distance_from_Ga_to_its_4_nearest_Ge_Å": [2.464, 2.469, 2.475], "mean_distance_from_Li_to_its_1_nearest_Ga_Å": [2.493, 2.498, 2.504]}}}, "run_times": ["HSE06 relaxation and search for lower states of the perfect supercell, in the DFT code (256 atoms): 84 s on one H200.", "HSE06 relaxation and search for lower states, in the DFT code (257 atoms): 91 s on one H100.", "HSE06 relaxations and searches for lower states under strain of the perfect supercell, in the DFT code, 4 runs (256 atoms): 146 to 266 s each on one H200.", "HSE06 relaxations and searches for lower states under strain, in the DFT code (257 atoms): 650 s on one H100.", "DD-r²SCAN relaxation and search for lower states of the perfect supercell, in the DFT code (256 atoms): 108 s on one H200.", "DD-r²SCAN relaxation and search for lower states, in the DFT code (257 atoms): 106 s on one H100.", "r²SCAN relaxation and search for lower states of the perfect supercell, in the DFT code (256 atoms): 252 s on 32 vCPUs (AMD EPYC).", "r²SCAN relaxation and search for lower states, in the DFT code (257 atoms): 517 s on 32 vCPUs (Intel Xeon 6975P-C)."]}